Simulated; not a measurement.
{"property": "energy of slip along a plane", "host": "HfC", "host_structure": "rock-salt", "slip": "slip by 1/2[1 1 0] on (0 0 1)", "series": ["The slip by 1/2[1 1 0] on (0 0 1) in rock-salt crystals", "Slip in rock-salt HfC"], "definition": "It's the generalised stacking-fault energy: the excess over the perfect crystal, for each unit of area, as the crystal above a plane slips on that below. Its highest value is the unstable fault energy, and isn't a dislocation's Peierls barrier. On the straight path the atoms and the cell relax only along the normal. Its second half mirrors its first. No atom relaxes along the vector, and the plane keeps its smallest cell, so a lower route may exist.", "method": "r²SCAN, with plane waves and PAW, in a leaning periodic cell of 18 atoms with no vacuum, and one slip plane in its 21 Å. The learned potential PET-MAD mapped 121 shifts, up to 1.1 Å to either side of the straight path. It found no route over 4% lower, and r²SCAN's top fell by under 2% when it was shaken and freed sideways. The plane waves faded out smoothly about a cutoff of 390 eV, with Gaussian smearing of 0.2 eV, and energies are taken to zero width. It was relaxed on 10×10×2 (generalised) k-points, and its energy is on 17×17×2 (generalised). The DFT code's search for lower electronic states ran on each final structure, and included magnetic ones. PBEsol, RPBE and LDA repeated the highest points as single points on r²SCAN's structures, at 390, 390 and 390 eV. The structures were scaled by 0.993 for PBEsol, 1.008 for RPBE and 0.986 for LDA, which brings the pure host to that functional's own volume. There is no spin–orbit coupling, and no vibration or temperature. Neighbours are listed out to 2.83 Å, or to 1.22 times the nearest one's distance if that is more.", "known_errors": "The energy of slip hasn't been checked against measurements. Cells half as long again moved six curves' tops by 0.3% on average. A search on a wider grid, with about four times the points, found no lower unbroken path for any of 20 curves drawn at random.", "geometry_r2SCAN": {"vector_in_the_printed_cells_ang": [0.0, 3.282, 0.0], "its_length_ang": 3.282, "gap_between_the_atomic_planes_ang": 2.32}, "straight_path": {"highest_energy_mJ_per_m2": {"r2SCAN": 3230, "PBEsol": 3215, "RPBE": 2887, "LDA": 3353}, "agreement": "The methods agree on the sign. They span 466, or 15% of their mean size.", "its_share_of_the_vector": 0.5, "steepest_slope_r2SCAN_GPa": 30.8, "curve_r2SCAN": {"share_of_the_vector": [0.083, 0.167, 0.25, 0.333, 0.417, 0.5], "energy_mJ_per_m2": [299, 1038, 1863, 2566, 3058, 3230], "restoring_stress_GPa": [21.03, 30.48, 28.48, 22.11, 12.56, 0.0], "expansion_along_the_normal_ang": [0.01, 0.07, 0.16, 0.25, 0.39, 0.52], "shortest_distance_across_the_plane_ang": ["Hf–C 2.36", "C–Hf 2.49", "Hf–C 2.66", "Hf–C 2.85", "C–Hf 3.09", "C–C 3.29"]}, "at_the_highest_point_r2SCAN": {"on_the_coarser_mesh_mJ_per_m2": 3223, "nearest_inequivalent_atoms": [{"element": "C", "height_ang": -3.75, "neighbours_ang": "1 Hf at 2.233, 4 Hf at 2.321, 1 Hf at 2.354", "bader_charge_e": -2.08}, {"element": "C", "height_ang": -1.46, "neighbours_ang": "4 Hf at 2.321, 1 Hf at 2.345", "bader_charge_e": -1.95}, {"element": "C", "height_ang": 1.39, "neighbours_ang": "4 Hf at 2.321, 1 Hf at 2.345", "bader_charge_e": -1.95}, {"element": "Hf", "height_ang": 1.46, "neighbours_ang": "1 C at 2.233, 4 C at 2.321", "bader_charge_e": 2.0}, {"element": "C", "height_ang": 3.69, "neighbours_ang": "1 Hf at 2.233, 4 Hf at 2.321, 1 Hf at 2.354", "bader_charge_e": -2.08}, {"element": "Hf", "height_ang": 3.74, "neighbours_ang": "1 C at 2.279, 4 C at 2.321, 1 C at 2.345", "bader_charge_e": 2.06}], "cell_ang": [[3.282, 0.0, 0.0], [0.0, 3.282, 0.0], [-1.641, 0.0, 21.401]], "atoms_ang": ["Hf 1.641 1.641 0.955", "C 0.000 0.000 0.968", "Hf 0.000 0.000 3.270", "C 1.641 1.641 3.295", "Hf 1.641 1.641 5.574", "C 0.000 0.000 5.624", "Hf 0.000 0.000 7.857", "C 1.641 1.641 7.919", "Hf 1.641 0.000 10.830", "C 0.000 1.641 10.768", "Hf 0.000 1.641 13.113", "C 1.641 0.000 13.063", "Hf 1.641 0.000 15.417", "C 0.000 1.641 15.392", "Hf 0.000 1.641 17.732", "C 1.641 0.000 17.720", "Hf 1.641 0.000 20.044", "C 0.000 1.641 20.044"]}}, "perfect_crystal_r2SCAN": {"space_group": "Fm-3m (225)", "unstrained_cell_to_which_the_indices_refer": {"a_ang": 4.641, "b_ang": 4.641, "c_ang": 4.641, "alpha": 90.0, "beta": 90.0, "gamma": 90.0}, "bulk_modulus_at_fixed_shape_and_sites_GPa": 245, "atoms": [{"element": "Hf", "neighbours_ang": "6 C at 2.320", "bader_charge_e": 2.07}, {"element": "C", "neighbours_ang": "6 Hf at 2.320", "bader_charge_e": -2.07}]}, "run_times": ["r²SCAN relaxation of the perfect crystal, in the DFT code (2 atoms): 18 s on 8 vCPUs (AMD EPYC).", "a search of paths of slip on the learned potential PET-MAD (12 atoms): 32 s on 16 vCPUs (AMD EPYC).", "r²SCAN single points of the perfect crystal, in the DFT code (18 atoms): 289 s on 8 vCPUs (Intel Xeon).", "r²SCAN relaxations and single points along a slip, in the DFT code, 2 runs (18 atoms): 358 to 1,181 s each on 16 vCPUs (AMD EPYC).", "PBEsol search for the perfect crystal's volume, in the DFT code (2 atoms): 9 s on 8 vCPUs (AMD EPYC 9755).", "PBEsol single points on r²SCAN's structures, in the DFT code (18 atoms): 109 s on 16 vCPUs (Intel Xeon 6975P-C).", "RPBE search for the perfect crystal's volume, in the DFT code (2 atoms): 9 s on 8 vCPUs (AMD EPYC 9755).", "RPBE single points on r²SCAN's structures, in the DFT code (18 atoms): 121 s on 16 vCPUs (Intel Xeon 6975P-C).", "LDA search for the perfect crystal's volume, in the DFT code (2 atoms): 8 s on 8 vCPUs (AMD EPYC 9755).", "LDA single points on r²SCAN's structures, in the DFT code (18 atoms): 116 s on 16 vCPUs (Intel Xeon Platinum 8488C)."]}